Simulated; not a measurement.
{"formula": "Ca5Ti2N6", "space_group": "P-1", "property": "elastic stiffness", "method": {"name": "r²SCAN, from the stresses under strains of about 1% with the atoms relaxed, at 0 K", "program": "dft", "known_error": "In our tests of r²SCAN on semiconductors and insulators without moments, the bulk modulus was typically 6% from the measured one (167 crystals), and the shear modulus 4%, mostly too high (57)."}, "notes": ["The constants are the independent ones, in Voigt's notation, with x along a and y in the plane of a and b.", "The first three moduli are a polycrystal's, as Hill's means of Reuss's and Voigt's bounds, and they give the sound speeds and the Debye temperature. The hydrostatic bulk modulus is a single crystal's, in the limit of zero pressure. The minimum conductivity is Cahill's estimate of what vibrations alone would carry in the same solid fully disordered, at high temperature, and isn't the crystal's.", "An elastically stable crystal can still have unstable vibrations.", "The remaining notes are on the crystal's structure and ground state.", "The gap in r²SCAN is typically 20 to 30% too narrow, by our tests."], "caution": "The crystal's structure or ground state is in some doubt; see the notes after the results.", "structure": {"cell": {"a": 6.005, "b": 8.882, "c": 8.777, "alpha": 108.3, "beta": 109.64, "gamma": 102.81}, "sites": [["Ca", "2i", -0.0624, 0.0141, 0.1731], ["Ca", "2i", 0.0436, 0.4226, 0.3174], ["Ca", "2i", 0.1923, 0.3974, 0.9569], ["Ca", "2i", 0.2049, 0.8843, 0.476], ["Ca", "2i", 0.3732, 0.8711, 0.1082], ["Ti", "2i", 0.4227, 0.2954, 0.6308], ["Ti", "2i", 0.5316, 0.7291, 0.7334], ["N", "2i", 0.2417, 0.1656, 0.714], ["N", "2i", 0.136, 0.2185, 0.0889], ["N", "2i", 0.3368, 0.837, 0.8136], ["N", "2i", 0.3092, 0.4865, 0.626], ["N", "2i", 0.2237, 0.6462, 0.2175], ["N", "2i", 0.3734, 0.1361, 0.3989]], "relaxed_in": "r²SCAN", "starting_structure": "a guess, made by putting other elements into another crystal's structure, and relaxing or resizing it with learned potentials"}, "values": {"bulk_modulus_GPa": 95.6, "shear_modulus_GPa": 45.8, "young_modulus_GPa": 118, "poisson_ratio": 0.29, "elastically_stable": true, "elastic_constants_GPa": {"C11": 204, "C12": 59.7, "C13": 47.9, "C22": 183, "C23": 63.2, "C33": 149, "C44": 47.8, "C55": 27.6, "C66": 56.1, "C14": -2.3, "C15": -16.4, "C16": 6.7, "C24": 1.2, "C25": 12.5, "C26": -22.8, "C34": -14.5, "C35": -5.8, "C36": -3.3, "C45": -2.6, "C46": 4.5, "C56": -5.0}, "density_g_per_cm3": 3.24, "hydrostatic_bulk_modulus_GPa": 93.7, "bulk_modulus_bounds_GPa": [93.7, 97.5], "shear_modulus_bounds_GPa": [41.0, 50.6], "universal_anisotropy_index": 1.2, "bulk_over_shear_modulus": 2.09, "young_moduli_along_x_y_z_GPa": [163, 126, 116], "linear_compressibilities_along_x_y_z_per_TPa": [3.1, 2.79, 4.78], "longitudinal_sound_speed_km_per_s": 6.95, "transverse_sound_speed_km_per_s": 3.76, "mean_sound_speed_km_per_s": 4.2, "debye_temperature_K": 507, "minimum_lattice_thermal_conductivity_W_per_m_K": 1.3}, "ground_state": {"method": "r²SCAN", "program": "dft", "energy_above_hull_meV_per_atom": 10, "magnetic_order": "none"}, "notes_on_the_results": {"notes": ["The remaining notes are on the crystal's structure and ground state.", "The crystal's relaxation moved far from the starting structure."]}, "run_times": {"this_property": ["r²SCAN relaxation in a fixed cell for the elastic constants, 13 runs (26 atoms, 60 k-points): from 26 s (4 steps) to 39 s (5 steps) on 16 vCPUs (AMD EPYC), summing to 6.8 min."]}}